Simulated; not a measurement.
{"formula": "Rb2WF8", "space_group": "Imm2", "property": "band gap", "method": {"name": "HSE06, without phonons or spin–orbit coupling, but for the values that name the coupling", "program": "dft", "known_error": "We have no test on such crystals, and in our tests on other compounds of early transition metals HSE06 was usually wider than the measured gap, mostly an edge of absorption, by 0.4 to 1.0 eV."}, "notes": ["The change that spin–orbit coupling makes to the gap is from HSE06 made self-consistent with it.", "Coordinates of k are in the reciprocal axes of the conventional cell."], "caution": "The crystal's structure or ground state is in some doubt; see the notes after the results.", "values": {"band_gap_eV": 5.41, "gap_type": "direct", "valence_top_at": "Γ", "conduction_bottom_at": "Γ", "least_direct_gap_eV": 5.41, "band_gap_with_spin_orbit_eV": 5.39, "least_direct_gap_with_spin_orbit_eV": 5.39}, "structure": {"cell": {"a": 6.123, "b": 11.796, "c": 4.984}, "sites": [["Rb", "4d", 0, 0.3067, 0], ["W", "2a", 0, 0, 0.314], ["F", "4c", 0.2394, 0, 0.5575], ["F", "4d", 0, 0.1519, 0.5006], ["F", "8e", 0.1947, 0.0965, 1.1105]], "relaxed_in": "r²SCAN", "starting_structure": "a guess, made by putting other elements into another crystal's structure, and relaxing or resizing it with learned potentials"}, "ground_state": {"method": "r²SCAN", "program": "dft", "energy_above_hull_meV_per_atom": 0, "band_gap_eV": 3.89, "band_gap_with_spin_orbit_eV": 3.87, "magnetic_order": "none"}, "notes_on_the_results": {"notes": ["The conduction bands are as low at the zone-boundary point k = (0, 1, 0), to within 0.01 eV.", "The remaining notes are on the crystal's structure and ground state.", "The crystal's relaxation moved far from the starting structure."]}, "run_times": {"this_property": ["HSE06 single point with band energies (11 atoms, 32 k-points, bands at 3 k-points): 19 s on 16 vCPUs (Intel Xeon).", "HSE06 single point (11 atoms, 32 k-points): 11 s on 16 vCPUs (Intel Xeon).", "HSE06+SOC single point (11 atoms, 32 k-points): 77 s on 16 vCPUs (Intel Xeon).", "Together these used 29 vCPU-minutes."]}}